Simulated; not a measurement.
{"title": "Diffusion of Rh through ordered TiAlN₂, as an interstitial", "series": ["Guests in ordered TiAlN₂, between the sites", "Rh in conducting nitrides, between the sites"], "method": "Plane-wave PAW DFT in our DFT code, in a neutral periodic cell of the ideal crystal, of fixed size, at 0 K, with no zero-point energy or spin–orbit coupling. The learned potential PET-OMat-S 1.0 proposed starting structures, and gives none of the values. r²SCAN relaxed them with quicker settings: a 2×2×2 k-mesh, a smearing of 0.2 eV, coarser grids, larger cores for a host's late metals, and plane waves that fade out around 390 eV. r²SCAN's energies are single points at those structures, on a 6×6×6 mesh (interpolated from a coarser one) with that cutoff at 510 eV and a search for lower electronic and magnetic states, and are extrapolated from a smearing of 0.1 eV to none. PBEsol, RPBE and optB86b-vdW gave single points on the coarse mesh, with spin only where r²SCAN has moments and with those structures stretched to each one's own lattice, and take r²SCAN's correction for the mesh.", "search": "The potential found 9 forms and tried 32 paths between them. r²SCAN then made 10 relaxations, screened the saddles that could matter by single points, and made 2 climbing-image elastic bands, from bent starts. No saddle's vibrations were calculated. The search lets the guest push out a host atom that stays near, but adds no other defect to the ideal crystal. This is diffusion through the perfect lattice, while in a real film grain boundaries are often much faster.", "definitions": "The migration barrier is the highest saddle of the lowest path found on which the guest can travel without end, over the defect's lowest form. The highest saddle over the guest's own element is the solution energy plus the barrier. The guest comes from face-centred cubic Rh. A relaxation volume is by how much the defect would swell the crystal at a fixed shape (which the bulk modulus also assumes), and directions are on the conventional cell's three axes.", "known_errors": "Interstitials' barriers in compounds haven't been checked against measurements. In tests, a final mesh 1.6 times as dense moved 9 barriers by 0.01 eV on average (0.4% of their size, and 0.03 eV at most), and 21 vacancies' formation energies by 0.03 eV on average (1.4% of their size, and 0.13 eV at most). Cells of twice the size moved 14 barriers by 0.09 eV on average (3.0% of their size, and 0.39 eV at most), and 12 vacancies' formation energies by 0.07 eV on average (2.3% of their size, and 0.29 eV at most). VASP in our DFT code's place moved 7 barriers by 0.01 eV on average (0.3% of their size, and 0.02 eV at most), and 4 vacancies' formation energies by 0.01 eV on average (0.3% of their size, and 0.02 eV at most). The search can miss a lower path or form. Of 53 routes that a test searched again, twice as hard and with other potentials, 4 ended with a saddle or a resting form over 0.1 eV lower, and 2 with one that much higher, by up to 23% of the barrier. ", "host": {"name": "ordered TiAlN₂", "structure": "rock salt with its two metals in the γ-LiFeO₂ order, as a model of the random alloy", "space_group": "I4_1/amd (141)", "r²SCAN lattice constants, Å": [4.155, 4.155, 8.316], "r²SCAN bulk modulus, GPa": 278, "supercell": "128 sites, at least 11.75 Å from their images", "formation energy, eV per atom": {"r²SCAN": -1.56, "PBEsol": -1.51, "RPBE": -1.14, "optB86b-vdW": -1.54}, "r²SCAN mean Bader charges, e": {"Ti": 1.85, "Al": 2.54, "N": -2.19}}, "values": {"migration barrier, eV": {"r²SCAN": 1.82, "PBEsol": 1.73, "RPBE": 1.7, "optB86b-vdW": 1.76}, "solution energy, eV": {"r²SCAN": 8.34, "PBEsol": 8.27, "RPBE": 7.64, "optB86b-vdW": 8.11}, "highest saddle over the guest's own element, eV": {"r²SCAN": 10.16, "PBEsol": 10.0, "RPBE": 9.35, "optB86b-vdW": 9.87}, "directions": "That barrier is for travel along [1 0 0] or any equivalent.", "migration barrier in all three dimensions, eV": {"r²SCAN": 2.07, "PBEsol": 1.86, "RPBE": 1.93, "optB86b-vdW": 1.93}, "agreement": "r²SCAN, PBEsol, RPBE and optB86b-vdW put the migration barrier from 1.70 to 1.82 eV, a spread of 7% of r²SCAN's value."}, "rates": {"about": "Each is log₁₀ of a rate in s⁻¹, as ν exp(−E/kT) with that functional's energy. ν is 4.5 THz, the frequency in a sine-shaped well of the limiting hop's r²SCAN height, length and mass. That leaves out the entropy and the number of equivalent hops, which can add two or more decades, and an error of 0.1 eV is 0.75 decades at 400 °C.", "one interstitial's passages over the highest saddle": {"100 °C": {"r²SCAN": -12.0, "PBEsol": -10.7, "RPBE": -10.4, "optB86b-vdW": -11.1}, "400 °C": {"r²SCAN": -1.0, "PBEsol": -0.3, "RPBE": -0.1, "optB86b-vdW": -0.5}, "800 °C": {"r²SCAN": 4.1, "PBEsol": 4.5, "RPBE": 4.7, "optB86b-vdW": 4.4}}}, "the lowest form, in r²SCAN": {"form": "The guest lies off the sites, 1.48 Å from the nearest.", "guest's nearest atoms' distances, Å": {"N": [1.95, 1.95, 2.34, 2.34], "Al": [2.15, 2.15], "Ti": [2.36, 2.36]}, "guest's Bader charge, e": -0.77, "guest's Bader volume, Å³": 14.8, "guest's moment, μB": 0.0, "relaxation volume, Å³": 26.1, "atoms around the guest (x y z from it, Å)": "N 1.42 -0.44 -1.26; N -1.43 -0.44 1.26; Al 1.45 -0.76 1.39; Al -1.45 -0.76 -1.39; N 1.07 1.72 1.17; N -1.08 1.72 -1.18; Ti 1.14 1.70 -1.18; Ti -1.14 1.70 1.18; Ti 1.01 -2.41 -0.99; Ti -1.01 -2.41 0.99; N 1.11 -2.63 1.21; N -1.11 -2.62 -1.21; N 1.05 -0.47 3.14; N -1.06 -0.47 -3.14; Ti -1.08 -0.46 3.19; Ti 1.07 -0.46 -3.19; N 3.23 -0.48 0.96; N -3.23 -0.48 -0.97; Al 3.25 -0.48 -1.05; Al -3.25 -0.48 1.05"}, "the highest saddle, in r²SCAN": {"on a hop in which": "the guest moves 2.07 Å", "guest's nearest atoms' distances, Å": {"N": [1.87, 2.0], "Al": [2.08], "Ti": [2.09, 2.41, 2.41]}, "guest's Bader charge, e": -0.39, "guest's Bader volume, Å³": 13.3, "guest's moment, μB": 0.0, "relaxation volume, Å³": 26.5, "atoms around the guest (x y z from it, Å)": "N -1.34 0.00 -1.31; N 1.36 0.00 1.47; Al 1.71 0.00 -1.19; Ti -1.17 0.00 1.73; Ti -0.94 -2.02 -0.90; Ti -0.94 2.02 -0.90; N 1.27 2.08 -0.74; N 1.27 -2.08 -0.74; N -0.93 2.09 1.46; N -0.93 -2.09 1.46; Al 1.22 2.05 1.30; Al 1.22 -2.05 1.30; Al -0.86 0.00 -3.04; N 1.23 0.00 -2.92; Al -3.11 0.00 -0.85; N -3.02 0.00 1.20"}, "path": {"about": "Energies here are r²SCAN's with the quicker settings, over form A, which is the lowest with the final ones. These hops can be repeated without end, and each round advances the guest by 2.08 Å along [1 0 0] on average.", "forms": {"A": {"energy, eV": 0.0, "form": "The guest lies off the sites, 1.48 Å from the nearest."}}, "hops": [{"from": "A", "to": "A", "in which": "the guest moves 2.07 Å", "top, eV": 1.86}]}, "run_times": ["r²SCAN relaxation of the perfect supercell, in our DFT code (128 atoms): 61 s on 16 vCPUs (AMD EPYC).", "r²SCAN single points at the full cutoff, on the fine mesh with a search for lower electronic states, and on the coarse mesh, in our DFT code (128 atoms): 960 s on 16 vCPUs (AMD EPYC).", "single points in PBEsol, RPBE, optB86b-vdW, in our DFT code (128 atoms): 77 s on 8 vCPUs (AMD EPYC).", "relaxations of a reference crystal or molecule in each functional, in our DFT code, 10 runs (1 to 8 atoms): 6 to 107 s each on 8 vCPUs (AMD EPYC, Intel Xeon).", "a search for forms and paths with the learned potential PET-OMat-S 1.0, which only proposes structures (129 atoms): 774 s on 8 vCPUs (Intel Xeon).", "a stretch of the search for the lowest path, which is many r²SCAN relaxations and elastic bands, in our DFT code (129 atoms): 128 s on one H100.", "r²SCAN single points at the full cutoff, on the fine mesh with a search for lower electronic states, and on the coarse mesh, in our DFT code, 3 runs (129 atoms): 26 to 76 s each on one H100.", "single points in PBEsol, RPBE, optB86b-vdW, in our DFT code (129 atoms): 24 s on one H100."]}